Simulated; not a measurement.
{"series": "Guests at the Σ11 (113)[1-10] symmetric tilt boundary of W (bcc)", "what_changes": "the guest", "about": "These values are gathered from the members' own records, and the series may have further members that aren't given here. A pair of members is compared in the methods that have both. The methods disagree on it if two put it in opposite orders, each by more than any stated margin, and it's otherwise too close to tell if one is within that margin. Signs are counted likewise. A percentage is null where the mean size is within the margin. Agreement between methods doesn't show that they're right.", "quantities": [{"quantity": "segregation energy, in eV: the guest's lowest form at the boundary less its lowest in the bulk, so negative where it's bound", "methods_and_checks": ["r²SCAN relaxations, from a learned potential's search, with the other methods as single points on those structures, scaled to their own lattices. They're at 0 K, with one guest in a small periodic cell. In our tests on 14 cases in metals, twice the area moved the lowest segregation energy by 0.04 eV on average (6% of the mean size, and at most 0.20 eV), and the change in the work of separation by 0.05 eV on average (5% of the mean size, and at most 0.39 eV). Harder searches on other potentials found a form over 0.05 eV lower, in the bulk or at the boundary, in none of 40 random cases, and on the faces in 1 of 40. This sort missed its lab check, of segregation energies in metals. Differences between guests' enthalpies in one metal were off by 0.43 eV, or 139% of their measured size. The median of three of our higher-energy boundaries stood for a polycrystal. Ours is the lowest site's energy at 0 K, while a measurement is made hot, and averages over many sites."], "members": [{"member": "B", "r²SCAN": -4.48, "PBEsol": -4.43, "RPBE": -4.12}, {"member": "Si", "r²SCAN": -1.91, "PBEsol": -1.71, "RPBE": -1.71}, {"member": "Cl", "r²SCAN": -3.28, "PBEsol": -2.87, "RPBE": -2.8}], "agreement": {"margin": 0.05, "all methods": {"on_each_member's_sign": {"agree": 3, "disagree": 0}, "on_each_pair's_order": {"agree": 3, "disagree": 0}}, "PBEsol against r²SCAN": {"on_each_member's_sign": {"agree": 3, "disagree": 0}, "on_each_pair's_order": {"agree": 3, "disagree": 0}, "mean_difference": 0.22, "mean_absolute_difference_as_percent_of_the_mean_size": 6.8, "mean_absolute_difference_in_changes_between_members_as_percent_of_their_mean_size": 14.0}, "RPBE against r²SCAN": {"on_each_member's_sign": {"agree": 3, "disagree": 0}, "on_each_pair's_order": {"agree": 3, "disagree": 0}, "mean_difference": 0.347, "mean_absolute_difference_as_percent_of_the_mean_size": 10.8, "mean_absolute_difference_in_changes_between_members_as_percent_of_their_mean_size": 10.9}}}, {"quantity": "change in the ideal work of separation, in eV for each guest, when the boundary is parted into two free faces, with the guest in its lowest form on or just under either face", "methods_and_checks": ["r²SCAN relaxations, from a learned potential's search, with the other methods as single points on those structures, scaled to their own lattices. They're at 0 K, with one guest in a small periodic cell. In our tests on 14 cases in metals, twice the area moved the lowest segregation energy by 0.04 eV on average (6% of the mean size, and at most 0.20 eV), and the change in the work of separation by 0.05 eV on average (5% of the mean size, and at most 0.39 eV). Harder searches on other potentials found a form over 0.05 eV lower, in the bulk or at the boundary, in none of 40 random cases, and on the faces in 1 of 40. This sort passed its lab check, of the sign of a guest's effect on cohesion in metals. Most of those measurements are loose, and the size of the change is unchecked."], "members": [{"member": "B", "r²SCAN": 0.6, "PBEsol": 0.75, "RPBE": 0.66}, {"member": "Si", "r²SCAN": -0.9, "PBEsol": -0.8, "RPBE": -0.83}, {"member": "Cl", "r²SCAN": -4.68, "PBEsol": -4.21, "RPBE": -4.69}], "agreement": {"margin": 0.05, "all methods": {"on_each_member's_sign": {"agree": 3, "disagree": 0}, "on_each_pair's_order": {"agree": 3, "disagree": 0}}, "PBEsol against r²SCAN": {"on_each_member's_sign": {"agree": 3, "disagree": 0}, "on_each_pair's_order": {"agree": 3, "disagree": 0}, "mean_difference": 0.24, "mean_absolute_difference_as_percent_of_the_mean_size": 11.7, "mean_absolute_difference_in_changes_between_members_as_percent_of_their_mean_size": 7.0}, "RPBE against r²SCAN": {"on_each_member's_sign": {"agree": 3, "disagree": 0}, "on_each_pair's_order": {"agree": 3, "disagree": 0}, "mean_difference": 0.04, "mean_absolute_difference_as_percent_of_the_mean_size": 2.3, "mean_absolute_difference_in_changes_between_members_as_percent_of_their_mean_size": 1.5}}}]}